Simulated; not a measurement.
{"reaction": "MoO2(acac)2 + N2H4 → MoO(NH2NH)(acac)2(OH)", "what": "Addition in the gas: the H–NH2NH bond of N2H4 adds across Mo=O, with NH2NH going to Mo.", "abbreviations": {"acac": "acetylacetonate, C5H7O2"}, "about": "One reaction of two uncharged molecules in the gas. The first is a precursor for atomic layer or chemical vapour deposition, a fragment of one or the product of its earlier exchanges, and the other a co-reactant, etchant, by-product or radical that it may meet. Such reactions run where doses overlap, and are only analogues of those on a surface. The reaction was listed by rule, so the same pair may react faster in another way, and its molecules may never have been made. Each is taken as a monomer, though some, such as BH3 and many of Al's, dimerise. Formulas show which atoms are joined, and no multiple bonds.", "method": {"program": "PySCF 2.15.1, in Gaussian basis sets with density fitting. Elements beyond Kr have scalar-relativistic core potentials, and lighter ones no relativity.", "search": "The learned potential OrbMol-v2 searched each molecule's shapes, conformers and spins. It sought the path from random guesses with the bonds half made, and by drawing the free molecules together, and followed each saddle down on both sides. Isomers of one complex are taken to interconvert freely.", "structures": "The lowest few forms of each molecule and the lowest path's saddles were relaxed in ωB97X-D3(BJ), in def2-TZVP with def2-SVP on C and H. So were that path's intermediates, and the reactants' complex and the deepest one where the potential binds them by over 34 kJ/mol, in one whole spin. That functional also gave the harmonic vibrations (by finite differences), the dipoles, the Mayer bond orders and the Hirshfeld charges, whose free atoms are spherical, spin-restricted Hartree–Fock ones.", "energies": "Single points on those structures in def2-TZVPD, with no counterpoise correction. ωB97M-V is the main method, and each molecule has the spin that is lowest in it. Open shells are unrestricted, and so is a singlet saddle, pair's complex or molecule with a partly filled d shell, where ωB97X-D3(BJ) finds that lower. Those states were tested for stability only in that functional, from which the others start. The d⁰ molecules of Cr, Ru and Os were tested too, unless a doubt says otherwise, but are taken as open shells only where all four functionals prefer that by 8 kJ/mol or more, since exact exchange favours it. Other singlet molecules are restricted and untested. r²SCAN has no exact exchange, and usually puts barriers too low. Spin–orbit coupling is left out, but for the levels of free O, OH and halogen atoms, which are from separate first-order PBE0 runs in our DFT code.", "thermal_terms": "Ideal gases at 1 bar, of rigid rotors with unscaled harmonic vibrations, each in one conformer. The entropy of modes under about 100 cm⁻¹ is damped by Grimme's formula. All the methods share these terms.", "rates": "Transition-state theory from the free reactants over each saddle, with Eckart's tunnelling. That is in series with their meeting, as hard spheres 5 Å across, and with the products' parting, by detailed balance with such a meeting (or for a single product, with its falling apart at kT/h). They're forward rates, in the limit of high pressure, with any complex in a steady state. An error of 10 kJ/mol changes one eightfold at 300 °C. The shared entropies' error can be tenfold too, and isn't in the spread."}, "known_errors": ["Against measurements on small molecules, ωB97M-V missed three of our five marks. Its reaction enthalpies are off by 7 kJ/mol on average (8%) in 27 cases with no transition metal, which passed, and by 20 (24%) in 14 with one, which missed. Its 16 rates of abstraction are off threefold on average, which passed. Its 12 other rates are off twentyfold, and their changes between like cases by 106%, which missed. The worst are its only two of transition metals: Ti(NMe2)4 with NH3 is ten million times too slow, for no known reason, and Fe(CO)4 with H2, which changes spin, 20,000 times too fast. Its 20 activation energies are off by 7 kJ/mol (42%), which missed. In that order CCSD(T), which lacks that Ti case, is off by 6%, 16%, elevenfold, eightfold and 21%. Four more cases have no calculated rate. Nearly all the rates are of silanes and germanes, and none is of Mo, W, Ru, Rh or Ir, nor of an exchange between centres, a silylation, an addition to an oxo or a transfer of O.", "In 47 random cases with a rate, most of them small, a separate search from other random starts gave one over ten times higher in 1 (2%), by 300,000 times, and over ten times lower in 2.", "DFT refines only the potential's lowest saddle for a stage, unless that fails. "], "molecules": {"MoO2(acac)2": {"spin": "singlet", "charges_e": ["Mo +0.93"], "dipole_D": 7.13, "symmetry_number": 2}, "N2H4": {"spin": "singlet", "reacting_bonds": ["H–N 1.02 Å, order 0.99"], "dipole_D": 2.04, "symmetry_number": 2}, "MoO(NH2NH)(acac)2(OH)": {"spin": "singlet", "reacting_bonds": ["Mo–N 2.04 Å, order 0.97; summed over that group's 2 donor atoms, 1.70", "H–O 0.97 Å, order 0.94"], "charges_e": ["Mo +0.88"], "dipole_D": 4.89, "symmetry_number": 1}}, "the_parted_bond_in_the_product": "H–N 4.20 Å, order 0.00", "reaction_enthalpy_at_298_K_kJ_mol": {"ωB97M-V": -12.9, "PW6B95-D3(BJ)": -9.3, "PBE0-D3(BJ)": -15.0, "r²SCAN-D4": -17.6, "range": "8.3 kJ/mol, 61% of their mean size", "signs": "agree"}, "of_which_zero_point_kJ_mol": 6.2, "reaction_entropy_at_298_K_J_mol_K": -179.7, "ωB97M-V_reaction_free_energy_at_1_bar_kJ_mol": {"100 °C": 54.4, "200 °C": 72.5, "300 °C": 90.4, "400 °C": 108.2}, "paths": [{"whole_spin": "singlet", "tries": 224, "path": "The lowest found. A lower one may exist.", "stages": [{"saddle_between": "the reactants' complex and the product, by descents on the potential, whose saddle is like this one", "imaginary_mode_cm-1": "1398i", "enthalpy_over_the_free_reactants_at_298_K_kJ_mol": {"ωB97M-V": 108.7, "PW6B95-D3(BJ)": 106.4, "PBE0-D3(BJ)": 98.2, "r²SCAN-D4": 77.3, "range": "31.4 kJ/mol, 32% of their mean size", "signs": "agree"}, "of_which_zero_point_kJ_mol": -4.3, "entropy_at_298_K_J_mol_K": -182.6, "parting": ["H–N 1.31 Å, order 0.40"], "forming": ["Mo–N 2.21 Å, order 0.80; summed over that group's 2 donor atoms, 0.86", "H–O 1.17 Å, order 0.54"], "charge_on_the_first_reactants_atoms_e": -0.04, "structure_Å": "Mo 0.00 0.00 0.00; C 0.55 0.00 -4.40; H 0.29 0.66 -5.24; H -0.02 -0.94 -4.48; H 1.62 -0.26 -4.45; C 0.26 0.62 -3.06; O 0.57 -0.08 -2.06; C -0.29 1.92 -2.97; H -0.54 2.47 -3.88; C -0.30 2.57 -1.75; C -0.64 4.04 -1.64; H -1.49 4.15 -0.96; H 0.22 4.57 -1.19; H -0.87 4.48 -2.61; O 0.00 2.01 -0.64; C -1.69 2.90 2.90; H -1.58 2.30 3.82; H -2.60 3.51 2.98; H -0.81 3.56 2.83; C -1.71 1.98 1.71; O -0.70 1.22 1.61; C -2.80 2.02 0.82; H -3.60 2.73 1.02; C -2.93 1.14 -0.27; C -4.13 1.21 -1.17; H -4.61 0.22 -1.21; H -3.79 1.44 -2.19; H -4.86 1.96 -0.84; O -2.07 0.25 -0.56; O 1.50 0.09 0.70; O -0.15 -1.74 -0.49; N -0.73 -1.28 1.64; H -0.44 -2.03 0.60; H -1.73 -1.14 1.74; N -0.16 -1.24 2.93; H -0.05 -0.26 3.19; H 0.78 -1.61 2.84"}], "lowest_complexes_found": [{"what": "the reactants' complex", "enthalpy_over_the_free_reactants_at_298_K_kJ_mol": {"ωB97M-V": -34.2, "PW6B95-D3(BJ)": -32.5, "PBE0-D3(BJ)": -33.5, "r²SCAN-D4": -34.6, "range": "2.1 kJ/mol, 6% of their mean size", "signs": "agree"}, "entropy_at_298_K_J_mol_K": -154.3, "parting": ["H–N 1.02 Å, order 0.97"], "forming": ["Mo–N 3.93 Å, order 0.00", "H–O 2.32 Å, order 0.00"], "charge_on_the_first_reactants_atoms_e": 0.04}]}], "rates": {"°C": [100, 200, 300, 400], "log10_rate_constant_cm3_per_molecule_and_s": {"ωB97M-V": [-30.5, -27.4, -25.3, -23.8], "PW6B95-D3(BJ)": [-30.2, -27.2, -25.1, -23.6], "PBE0-D3(BJ)": [-29.0, -26.3, -24.3, -22.9], "r²SCAN-D4": [-26.1, -24.0, -22.4, -21.3], "range": [4.4, 3.4, 2.9, 2.5]}, "ωB97M-V_log10_chance_per_collision": [-21.1, -18.1, -16.0, -14.5], "ωB97M-V_limited_at_300_°C_by": "a saddle", "ωB97M-V_tunnelling_factor_at_the_highest_saddle": [4.8, 2.4, 1.8, 1.5]}, "doubts": ["A single product has to lose its energy in collisions, so at a reactor's low pressure the rate can be far lower, or the product may fall apart in another way.", "Some of these results are doubtful; see the notes after them."], "notes_on_the_results": {"doubts": ["On the potential the singlet saddle's descent towards the products stops in a strained form, about 101 kJ/mol over them. The way between the two wasn't sought, so the barrier may be higher."]}, "run_times": ["search over shapes, conformers and spins, with the learned potential OrbMol-v2, 2 runs (31 to 37 atoms): 189 to 504 s each on 16 vCPUs (AMD EPYC, Intel Xeon).", "ωB97X-D3(BJ) relaxations and vibrations, and single points in four functionals, in PySCF, 2 runs (31 to 37 atoms): 3,719 to 10,108 s each on 32 vCPUs (AMD EPYC).", "search over shapes, conformers and spins, with the learned potential OrbMol-v2 (6 atoms): 16 s on 4 vCPUs (AMD EPYC).", "ωB97X-D3(BJ) relaxations and vibrations, and single points in four functionals, in PySCF (6 atoms): 35 s on 4 vCPUs (AMD EPYC).", "search for a reaction's path, with the learned potential OrbMol-v2, 2 runs (37 atoms): 1,999 to 2,087 s each on 16 vCPUs (AMD EPYC).", "ωB97X-D3(BJ) saddle search and vibrations, and single points in four functionals, in PySCF (37 atoms): 8,471 s on 32 vCPUs (Intel Xeon).", "ωB97X-D3(BJ) relaxation of a complex, its vibrations, and single points in four functionals, in PySCF (37 atoms): 10,436 s on 32 vCPUs (AMD EPYC)."]}